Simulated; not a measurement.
{"material": "P-3c1 Mg₄Ta₂O₉(0001) on P6₃mc CdSe(0001)A", "family": "junctions of semiconductors and insulators", "design": {"substrate": "CdSe", "film": "Mg4Ta2O9", "fit": 1}, "method": "One abrupt interface between two stoichiometric slabs in vacuum, at 0 K, with the film strained to the substrate. Indices are on the axes of each space group's standard setting. Each crystal was relaxed beforehand in r²SCAN+rVV10 in VASP. The learned potential PET-MAD ranked its faces and endings, and with D3 chose the arrangement, and but for magnetic metals and some other magnets set the film's thinning and inner displacements and each slab's far face, which DFT holds as they are. r²SCAN+rVV10 in our DFT code (PAW, 480 eV, dipole correction) relaxed up to 6 Å on each side of the interface, and the same atoms of each slab alone, for up to three pairs of endings. The values are those of the pair with the highest work of separation less the cost of its two cuts, which is the potential's less what the bare slabs gain in DFT. Band edges are those of the unstrained bulk crystals in HSE06, plus any spin–orbit shift from r²SCAN in VASP, lined up by the atoms' potentials in each slab's middle, and followed to the interface along any field there.", "check_against_measurements": {"summary": "The valence offsets were compared with published measurements on 103 pairs, whatever face was measured, and the conduction offsets on 40, many of them derived from measured gaps. They were 0.91 and 0.93 eV off (root mean square). Half of the valence offsets were within 0.38 eV, but 19 missed by over 1 eV, and the worst by 3.9 eV. Sorted afterwards, those with a face that is said to be made neutral by a partly filled plane, or with a warning of a field, did no better than predicting no change, and those with a gap of over 6 eV were about 1.2 eV off. The work and the dipole are unchecked. About a fifth of the library was added after this comparison: most of its magnets, ordered alloys and semimetals, every crystal of over 24 atoms, and those with Pr, Nd or a noble gas.", "properties": {"valence offset": {"bar": "missed, with a mean error in a change of 0.92 eV, against a bar of 0.35 and 1.76 for predicting no change", "least_change_taken_as_resolved": "0.95 eV"}, "conduction offset": {"bar": "missed, with a mean error in a change of 0.70 eV, against a bar of 0.35 and 1.42 for predicting no change", "least_change_taken_as_resolved": "0.95 eV"}}}, "warnings": ["Only those faces of Mg₄Ta₂O₉ that have small cells were tried, so it may have one of lower energy.", "Nothing tests how far the two crystals would react in time, or whether this interface could be grown. Other faces, endings or oxygen contents can give very different values."], "caution": "Some of these results are doubtful; see the notes after them.", "substrate": {"formula": "CdSe", "space_group": "P6_3mc", "lattice_lengths_A": [4.328, 4.328, 7.049], "face": "(0001)A", "cells_in_the_ending": 4, "outer_planes_before_relaxing": "Cd₃, Se₄ at 0.9 Å", "on_the_relaxed_bare_face": "each element's outermost atom lies at a depth of 0.0 Å for Se and 0.0 Å for Cd", "hse06_gap_eV": 1.46, "r2scan_rvv10_gap_without_spin_orbit_coupling_eV": 1.08, "spin_orbit_coupling_included": true, "bare_ionisation_energy_eV": 5.75, "bare_electron_affinity_eV": 4.29}, "film": {"formula": "Mg4Ta2O9", "space_group": "P-3c1", "lattice_lengths_A": [5.135, 5.135, 13.96], "face": "(0001)", "cells_in_the_ending": 1, "outer_planes_before_relaxing": "Mg, O₃ at 1.0 Å, Ta at 1.8 Å, Mg at 2.4 Å", "on_the_relaxed_bare_face": "each element's outermost atom lies at a depth of 0.0 Å for Mg, 0.4 Å for O and 1.3 Å for Ta", "note": "The lattice lengths are the unstrained crystal's, and the bare levels the strained film's.", "hse06_gap_eV": 5.89, "r2scan_rvv10_gap_without_spin_orbit_coupling_eV": 4.82, "spin_orbit_coupling_included": true, "bare_ionisation_energy_eV": 5.87, "bare_electron_affinity_eV": -0.02}, "fit": "3 cells of Mg₄Ta₂O₉(0001) on 4 of CdSe(0001)A, with [01-10] along [11-20], in 64.9 Å² and 191 atoms; the film is strained by −2.7% and −2.7% in the plane and +1.9% along its normal", "values": {"valence_offset_eV": -1.66, "conduction_offset_eV": 2.77, "work_of_separation_J_per_m2": 0.87, "shortest_distance_across_A": 2.37, "interface_dipole_eV": -1.53, "alignment": "straddling (type I), with the lower conduction edge in CdSe and the higher valence edge in CdSe"}, "standard_errors": {}, "definitions": {"valence_offset_eV": "The film's valence edge less the substrate's.", "conduction_offset_eV": "The film's conduction edge less the substrate's.", "work_of_separation_J_per_m2": "The energy to part the interface into two relaxed slabs, with the film still strained.", "shortest_distance_across_A": "The shortest distance between an atom of the substrate and one of the film.", "interface_dipole_eV": "How far joining raises the film's levels against the substrate's, from where a common vacuum level puts them."}, "search": ["the learned potential PET-MAD, with D3's dispersion, relaxed 32 placings of 2 pairs of endings, and has a work of separation of 0.91 J/m² for this one", "CdSe(0001)A is made neutral by a partly filled outer plane, and ends, before relaxing and in 4 cells of its face, in Cd₃, Se₄ at 0.9 Å", "Mg₄Ta₂O₉ ends, before relaxing and in one cell of its face, in Mg, O₃ at 1.0 Å, Ta at 1.8 Å, Mg at 2.4 Å"], "other_endings": ["in the same DFT with CdSe ending in Se, Cd₄ at 2.7 Å, which ranks 0.91 J/m² behind: valence offset +0.46 eV, conduction offset +4.89 eV, dipole +0.13 eV and work of separation 0.25 J/m², with a bare ionisation energy of 6.21 eV for CdSe and Mg–Se nearest across (its joined cell's furthest atom, of Se, moved 2.68 Å; less sure, for a field in a slab, charge in r²SCAN's own bands, a rearranged joined cell and a rearranged bare slab)"], "bonding": "shortest distance across 2.37 Å (O–Cd, the film's atom first); contacts within 1.17 times their covalent radii and 0.7 Å of both atoms' shortest: O–Cd 4.6 per nm² at 2.37–2.41 Å, Mg–Se 6.2 per nm² at 2.63–2.86 Å, Mg–Cd 4.6 per nm² at 3.03–3.11 Å", "structure": {"cell_A": [[8.657, 0.0, 0.0], [-4.328, 7.497, 0.0], [0.0, 0.0, 57.6]], "symbols": "Cd Se Se Se Se Cd Cd Cd Cd Se Se Se Se Cd Cd Cd Cd Se Se Se Se Cd Cd Cd Cd Se Se Se Se Cd Cd Cd Cd Se Se Se Se Cd Cd Cd Cd Se Se Se Se Cd Cd Cd Cd Se Se Se Se Cd Cd Cd Mg O O O Ta Mg O O O Mg Ta O O O Mg Mg O O O Ta Mg O O O Mg Ta O O O Mg Mg O O O Ta Mg O O O Mg Ta O O O Mg Mg O O O Ta Mg O O O Mg Ta O O O Mg Mg O O O Ta Mg O O O Mg Ta O O O Mg Mg O O O Ta Mg O O O Mg Ta O O O Mg Mg O O O Ta Mg O O O Mg Ta O O O Mg Mg O O O Ta Mg O O O Mg Ta O O O Mg Mg O O O Ta Mg O O O Mg Ta O O O Mg", "substrate_atoms": 56, "positions_from_the_learned_potential_A": [[6.49, 3.73, 6.51], [6.5, 1.34, 7.54], [4.42, 4.94, 7.54], [2.17, 1.25, 7.3], [-0.09, 4.95, 7.53], [2.17, 6.24, 8.21], [4.15, 2.38, 8.51], [-2.16, 6.46, 8.51], [0.19, 2.4, 8.51], [2.16, 6.25, 10.92], [4.32, 2.49, 11.13], [-2.16, 6.26, 11.13], [0.01, 2.49, 11.13], [6.49, 1.25, 11.93], [4.33, 5.0, 11.93], [2.16, 1.25, 11.93], [0.0, 5.0, 11.93], [6.49, 1.25, 14.59], [4.33, 5.0, 14.59], [2.16, 1.25, 14.59], [0.0, 5.0, 14.59], [2.16, 6.25, 15.46], [4.33, 2.5, 15.46], [-2.16, 6.25, 15.46], [0.0, 2.5, 15.46], [2.16, 6.25, 18.11], [4.33, 2.5, 18.11], [-2.16, 6.25, 18.11], [0.0, 2.5, 18.11], [6.49, 1.25, 18.98], [4.33, 5.0, 18.98], [2.16, 1.25, 18.98], [0.0, 5.0, 18.98], [6.49, 1.25, 21.64], [4.33, 5.0, 21.64], [2.16, 1.25, 21.64], [0.0, 5.0, 21.64], [2.16, 6.25, 22.51], [4.33, 2.5, 22.51], [-2.16, 6.25, 22.51], [0.0, 2.5, 22.51], [2.02, 6.15, 25.14], [4.47, 2.57, 25.17], [-2.14, 6.24, 25.22], [-0.02, 2.41, 25.15], [6.53, 1.11, 26.04], [4.24, 5.09, 26.01], [2.27, 1.32, 25.74], [-0.06, 4.83, 26.16], [6.47, 1.01, 28.66], [4.26, 5.37, 28.64], [2.36, 1.58, 28.52], [-0.03, 4.83, 28.79], [4.81, 2.93, 29.16], [-2.03, 6.47, 28.6], [-0.03, 2.11, 29.66], [-0.05, 6.82, 51.09], [1.52, 2.68, 50.61], [4.23, 2.53, 50.61], [2.75, 0.26, 50.61], [5.72, 1.82, 49.73], [2.83, 1.82, 49.21], [1.39, 5.8, 48.24], [4.43, 1.09, 48.24], [2.67, 3.58, 48.24], [-0.05, 6.82, 47.34], [5.72, 1.82, 46.74], [2.9, 0.06, 45.88], [-0.0, 5.27, 45.88], [5.6, 0.15, 45.88], [2.83, 1.82, 44.89], [-0.05, 6.82, 44.48], [4.2, 1.09, 43.49], [2.78, 3.38, 43.49], [1.51, 1.0, 43.48], [5.72, 1.82, 42.64], [2.83, 1.82, 42.0], [5.71, 0.36, 41.13], [2.66, 0.05, 41.13], [4.45, 2.56, 41.13], [-0.05, 6.82, 40.25], [5.72, 1.82, 39.62], [1.28, 6.0, 38.77], [-1.43, 6.08, 38.77], [4.32, 0.89, 38.77], [2.83, 1.82, 37.77], [-0.05, 6.82, 37.37], [1.5, 2.64, 36.37], [4.21, 2.57, 36.37], [2.79, 0.26, 36.37], [5.72, 1.83, 35.51], [2.82, 1.82, 34.89], [1.38, 5.8, 34.06], [4.44, 1.1, 33.99], [2.69, 3.58, 34.01], [-0.07, 6.82, 33.08], [5.76, 1.77, 32.51], [-1.47, 7.49, 31.7], [0.01, 5.27, 31.83], [5.69, 0.12, 31.72], [2.79, 1.75, 31.08], [-0.05, 1.82, 51.09], [-2.8, 5.18, 50.61], [-0.1, 5.03, 50.61], [-1.58, 2.76, 50.61], [1.39, 4.32, 49.73], [-1.5, 4.32, 49.21], [1.39, 0.8, 48.24], [0.11, 3.59, 48.24], [-1.66, 6.08, 48.24], [-0.05, 1.82, 47.34], [1.39, 4.32, 46.74], [-1.42, 2.56, 45.88], [-0.0, 0.27, 45.88], [1.27, 2.64, 45.88], [-1.5, 4.32, 44.89], [-0.05, 1.82, 44.48], [-0.12, 3.59, 43.49], [-1.55, 5.88, 43.49], [5.84, 3.5, 43.48], [1.39, 4.32, 42.64], [-1.5, 4.32, 42.0], [1.38, 2.86, 41.13], [6.99, 2.55, 41.13], [0.13, 5.06, 41.13], [-0.05, 1.82, 40.25], [1.39, 4.32, 39.62], [1.28, 1.0, 38.77], [7.23, 1.08, 38.77], [-0.01, 3.39, 38.77], [-1.5, 4.32, 37.77], [-0.05, 1.82, 37.37], [-2.83, 5.14, 36.37], [-0.12, 5.07, 36.37], [-1.54, 2.76, 36.37], [1.38, 4.32, 35.52], [-1.49, 4.32, 34.88], [1.36, 0.8, 34.0], [0.14, 3.56, 34.05], [-1.68, 6.1, 34.05], [-0.05, 1.85, 33.04], [1.43, 4.36, 32.55], [-1.44, 2.59, 31.62], [-0.0, 0.24, 31.52], [1.23, 2.69, 31.62], [-1.45, 4.43, 31.02], [4.28, 4.32, 51.09], [5.85, 0.18, 50.61], [8.55, 0.03, 50.61], [2.75, 5.26, 50.61], [-2.94, 6.82, 49.73], [2.83, 6.82, 49.21], [5.72, 3.3, 48.24], [4.43, 6.08, 48.24], [7.0, 1.08, 48.24], [4.28, 4.32, 47.34], [-2.94, 6.82, 46.74], [2.9, 5.06, 45.88], [4.32, 2.77, 45.88], [5.6, 5.14, 45.88], [2.83, 6.82, 44.89], [4.28, 4.32, 44.48], [4.2, 6.09, 43.49], [7.11, 0.88, 43.49], [1.51, 6.0, 43.48], [-2.94, 6.82, 42.64], [2.83, 6.82, 42.0], [-2.95, 5.36, 41.13], [2.66, 5.05, 41.13], [0.13, 0.06, 41.13], [4.28, 4.32, 40.25], [-2.94, 6.82, 39.62], [5.61, 3.5, 38.77], [2.9, 3.58, 38.77], [4.32, 5.88, 38.77], [2.83, 6.82, 37.77], [4.28, 4.32, 37.37], [5.83, 0.14, 36.37], [8.53, 0.07, 36.37], [2.79, 5.26, 36.37], [-2.93, 6.81, 35.51], [2.84, 6.82, 34.9], [5.71, 3.29, 34.0], [4.43, 6.07, 34.01], [7.01, 1.1, 34.01], [4.29, 4.3, 33.01], [-3.02, 6.82, 32.51], [2.89, 5.08, 31.68], [4.39, 2.69, 31.52], [5.61, 5.14, 31.69], [2.79, 6.74, 30.72]], "relaxed_positions_A": [[6.49, 3.73, 6.51], [6.5, 1.34, 7.54], [4.42, 4.94, 7.54], [2.17, 1.25, 7.3], [-0.09, 4.95, 7.53], [2.17, 6.24, 8.21], [4.15, 2.38, 8.51], [-2.16, 6.46, 8.51], [0.19, 2.4, 8.51], [2.16, 6.25, 10.92], [4.32, 2.49, 11.13], [-2.16, 6.26, 11.13], [0.01, 2.49, 11.13], [6.49, 1.25, 11.93], [4.33, 5.0, 11.93], [2.16, 1.25, 11.93], [0.0, 5.0, 11.93], [6.49, 1.25, 14.59], [4.33, 5.0, 14.59], [2.16, 1.25, 14.59], [0.0, 5.0, 14.59], [2.16, 6.25, 15.46], [4.33, 2.5, 15.46], [-2.16, 6.25, 15.46], [0.0, 2.5, 15.46], [2.16, 6.25, 18.11], [4.33, 2.5, 18.11], [-2.16, 6.25, 18.11], [0.0, 2.5, 18.11], [6.49, 1.25, 18.98], [4.33, 5.0, 18.98], [2.16, 1.25, 18.98], [0.0, 5.0, 18.98], [6.49, 1.25, 21.64], [4.33, 5.0, 21.64], [2.16, 1.25, 21.64], [0.0, 5.0, 21.64], [2.16, 6.25, 22.51], [4.33, 2.5, 22.51], [-2.16, 6.25, 22.51], [0.0, 2.5, 22.51], [2.01, 6.17, 25.14], [4.45, 2.62, 25.16], [-2.13, 6.28, 25.17], [-0.03, 2.44, 25.14], [6.5, 1.14, 26.04], [4.26, 5.15, 26.03], [2.26, 1.35, 25.81], [-0.1, 4.86, 26.19], [6.43, 1.06, 28.65], [4.35, 5.48, 28.64], [2.37, 1.67, 28.53], [0.01, 4.83, 28.81], [4.8, 3.01, 29.21], [-1.89, 6.59, 28.9], [-0.04, 2.05, 29.73], [-0.06, 6.8, 51.09], [1.51, 2.66, 50.6], [4.21, 2.51, 50.6], [2.73, 0.24, 50.6], [5.71, 1.8, 49.73], [2.82, 1.8, 49.21], [1.38, 5.78, 48.24], [4.42, 1.07, 48.24], [2.66, 3.56, 48.23], [-0.06, 6.8, 47.34], [5.71, 1.8, 46.74], [2.89, 0.04, 45.88], [-0.02, 5.25, 45.88], [5.59, 0.13, 45.88], [2.82, 1.81, 44.89], [-0.06, 6.8, 44.47], [4.19, 1.07, 43.48], [2.77, 3.36, 43.48], [1.5, 0.99, 43.48], [5.71, 1.8, 42.63], [2.82, 1.81, 42.0], [5.7, 0.34, 41.13], [2.65, 0.03, 41.12], [4.44, 2.54, 41.13], [-0.06, 6.8, 40.25], [5.71, 1.81, 39.62], [1.27, 5.98, 38.77], [-1.44, 6.06, 38.77], [4.31, 0.87, 38.77], [2.82, 1.81, 37.77], [-0.06, 6.8, 37.36], [1.49, 2.63, 36.37], [4.2, 2.55, 36.37], [2.78, 0.25, 36.37], [5.71, 1.82, 35.52], [2.81, 1.8, 34.9], [1.38, 5.78, 34.05], [4.42, 1.08, 33.97], [2.69, 3.56, 34.0], [-0.1, 6.79, 33.06], [5.75, 1.73, 32.51], [-1.5, 7.44, 31.62], [-0.0, 5.24, 31.82], [5.67, 0.09, 31.7], [2.8, 1.75, 31.12], [-0.06, 1.8, 51.09], [-2.82, 5.16, 50.6], [-0.11, 5.01, 50.6], [-1.59, 2.74, 50.6], [1.38, 4.3, 49.73], [-1.51, 4.3, 49.21], [1.38, 0.79, 48.24], [0.1, 3.57, 48.24], [-1.67, 6.06, 48.23], [-0.06, 1.8, 47.34], [1.38, 4.3, 46.74], [-1.44, 2.54, 45.88], [-0.02, 0.25, 45.88], [1.26, 2.63, 45.88], [-1.51, 4.3, 44.89], [-0.06, 1.81, 44.47], [-0.14, 3.57, 43.48], [-1.56, 5.86, 43.48], [5.83, 3.48, 43.48], [1.38, 4.3, 42.63], [-1.51, 4.3, 42.0], [1.37, 2.84, 41.13], [6.98, 2.53, 41.12], [0.12, 5.04, 41.13], [-0.06, 1.81, 40.25], [1.38, 4.3, 39.62], [1.27, 0.99, 38.77], [7.22, 1.06, 38.77], [-0.02, 3.37, 38.77], [-1.51, 4.31, 37.77], [-0.06, 1.81, 37.36], [-2.84, 5.12, 36.37], [-0.13, 5.05, 36.37], [-1.55, 2.74, 36.37], [1.37, 4.31, 35.53], [-1.5, 4.31, 34.87], [1.36, 0.79, 33.97], [0.12, 3.55, 34.05], [-1.69, 6.08, 34.03], [-0.06, 1.84, 33.07], [1.43, 4.35, 32.55], [-1.44, 2.55, 31.63], [-0.03, 0.22, 31.49], [1.22, 2.67, 31.64], [-1.45, 4.38, 31.05], [4.26, 4.3, 51.09], [5.84, 0.16, 50.6], [8.54, 0.01, 50.6], [2.73, 5.24, 50.6], [-2.95, 6.8, 49.73], [2.82, 6.8, 49.21], [5.71, 3.28, 48.24], [4.42, 6.07, 48.24], [6.98, 1.06, 48.23], [4.26, 4.3, 47.34], [-2.95, 6.8, 46.74], [2.89, 5.04, 45.88], [4.31, 2.75, 45.88], [5.59, 5.13, 45.88], [2.82, 6.8, 44.89], [4.26, 4.3, 44.47], [4.19, 6.07, 43.48], [7.1, 0.86, 43.48], [1.5, 5.98, 43.48], [-2.95, 6.8, 42.63], [2.82, 6.8, 42.0], [-2.96, 5.34, 41.13], [2.65, 5.03, 41.12], [0.12, 0.04, 41.13], [4.26, 4.3, 40.25], [-2.95, 6.8, 39.62], [5.59, 3.49, 38.77], [2.89, 3.56, 38.77], [4.31, 5.87, 38.77], [2.82, 6.8, 37.77], [4.26, 4.3, 37.36], [5.82, 0.13, 36.37], [8.52, 0.05, 36.37], [2.78, 5.24, 36.37], [-2.94, 6.79, 35.51], [2.83, 6.8, 34.91], [5.71, 3.26, 34.0], [4.41, 6.06, 34.0], [7.01, 1.07, 34.01], [4.29, 4.27, 33.01], [-3.05, 6.8, 32.5], [2.89, 5.05, 31.66], [4.4, 2.68, 31.53], [5.61, 5.12, 31.69], [2.77, 6.71, 30.68]], "largest_force_eV_per_A": 0.045}, "notes_on_the_results": {"warnings": ["The slab of CdSe carries a field, by which its levels are put 0.18 eV higher at the interface than in its middle. The values are less sure for that.", "CdSe's bare levels, and so the dipole, are those of its partly filled plane, and may be far from a real surface's. So may the line-up, where the crystals hardly bond."]}, "run_times": ["structure search with the learned potential PET-MAD and D3 (191 atoms): 498 s on 16 vCPUs (AMD EPYC).", "r²SCAN+rVV10 potentials and edges of a bulk crystal in our DFT code, 2 runs (4 to 30 atoms): 6 to 8 s each on 16 vCPUs (AMD EPYC).", "HSE06 band edges of a bulk crystal in our DFT code (4 atoms): 26 s on 16 vCPUs (Intel Xeon).", "HSE06 band edges of a bulk crystal in our DFT code (30 atoms): 26 s on 60 vCPUs (AMD EPYC).", "r²SCAN+rVV10 relaxation of a slab in our DFT code, 5 runs (56 to 191 atoms): 35 to 949 s each on 16 vCPUs (AMD EPYC, Intel Xeon).", "r²SCAN+rVV10 single point of a slab in our DFT code, 5 runs (56 to 191 atoms): 76 to 1,198 s each on 16 vCPUs (AMD EPYC, Intel Xeon)."]}